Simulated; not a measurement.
{"material": "R-3m HgIn(01-12) on R-3c Ba₃W₂O₉(01-12)", "family": "metals on semiconductors and insulators", "design": {"substrate": "Ba3W2O9", "film": "HgIn", "fit": 1}, "method": "One abrupt interface between two stoichiometric slabs in vacuum, at 0 K, with the film strained to the substrate. Indices are on the axes of each space group's standard setting. Each crystal was relaxed beforehand in r²SCAN+rVV10 in VASP. The learned potential PET-MAD ranked its faces and endings, and with D3 chose the arrangement, and but for magnetic metals and some other magnets set the film's thinning and inner displacements and each slab's far face, which DFT holds as they are. r²SCAN+rVV10 in our DFT code (PAW, 480 eV, dipole correction) relaxed up to 6 Å on each side of the interface, and the same atoms of each slab alone, for up to three pairs of endings. The values are those of the pair with the highest work of separation less the cost of its two cuts, which is the potential's less what the bare slabs gain in DFT. Band edges are those of the unstrained bulk crystals in HSE06, plus any spin–orbit shift from r²SCAN in VASP, lined up by the atoms' potentials in each slab's middle, and followed to the interface along any field there.", "check_against_measurements": {"summary": "The barriers were compared with published measurements on 249 pairs, whatever face was measured and with a pair's two barriers related by its measured gap, and were 0.45 eV off for electrons and 0.53 for holes (root mean square), with the largest misses on wide gaps. Their differences between two substrates under one metal beat predicting none, though for electrons only narrowly without the gaps of over 5 eV, but those between two metals on one substrate didn't: they were 0.44 eV off against 0.38, though 70% of those measured at 0.2 eV or more had the right sign. The works were compared with those of 62 pairs, mostly from liquid drops on ceramics or glass and then raised by 28% (the median by which the solid metals' calculated surface energies exceed their liquids' measured surface tensions), and were 0.76 J/m² too high on average, most of all on nitrides, SiC and diamond, and their differences were worse than predicting none (1.04 against 0.54 J/m²). The dipole is unchecked. Where two metals' barriers were calculated to differ by 0.65 eV or more, the measured difference was typically a third of that, so a ranking of metals is the calculation's, and may not hold in real contacts. The 25 electron barriers that were calculated at 0.6 eV or less, with 1.5 eV or more for holes, were 0.5 eV too low on average. About a fifth of the library was added after this comparison: most of its magnets, ordered alloys and semimetals, every crystal of over 24 atoms, and those with Pr, Nd or a noble gas. Eleven electron barriers with those metals, seven of them Cr's, were then 0.77 eV off, or 0.43 without Cr on BN, which was 2.2 eV too low. Three more were stopped unfinished.", "properties": {"electron barrier": {"bar": "missed, with an error in a change of substrate of 0.63 eV, against a bar of 0.40 and 1.31 for predicting no change", "least_change_taken_as_resolved": "0.65 eV"}, "hole barrier": {"bar": "missed, with an error in a change of substrate of 0.80 eV, against a bar of 0.40 and 1.71 for predicting no change", "least_change_taken_as_resolved": "0.8 eV"}}, "failed": {"a barrier's change between two metals on one substrate": "an error of 0.44 eV, against a bar of 0.40 and 0.38 for predicting no change", "work of separation": "an error in a change of 1.04 J/m², against a bar of 0.45 and 0.54 for predicting no change"}}, "known_limit": "Against measurements of liquid metals on crystals with a gap, this method's works of separation did worse than predicting no change. They are those of ideal, clean faces, and can be many times the measured ones, above all on diamond, SiC and nitrides.", "warnings": ["Only those faces of Ba₃W₂O₉ that have small cells were tried, so it may have one of lower energy.", "Nothing tests how far the two crystals would react in time, or whether this interface could be grown. Other faces, endings or oxygen contents can give very different values."], "caution": "Some of these results are doubtful; see the notes after them.", "substrate": {"formula": "Ba3W2O9", "space_group": "R-3c", "lattice_lengths_A": [10.1, 10.1, 13.839], "face": "(01-12)", "cells_in_the_ending": 1, "outer_planes_before_relaxing": "O₂, Ba₂O₂ at 0.9 Å, W₂O₂ at 1.6 Å, O₂ at 1.8 Å (the cut goes through a plane of O₄, and leaves it partly filled, with O₂)", "on_the_relaxed_bare_face": "each element's outermost atom lies at a depth of 0.0 Å for O, 1.0 Å for Ba and 1.3 Å for W", "hse06_gap_eV": 4.92, "r2scan_rvv10_gap_without_spin_orbit_coupling_eV": 3.89, "spin_orbit_coupling_included": true, "bare_ionisation_energy_eV": 7.13, "bare_electron_affinity_eV": 2.21}, "film": {"formula": "HgIn", "space_group": "R-3m", "lattice_lengths_A": [3.67, 3.67, 12.975], "face": "(01-12)", "cells_in_the_ending": 1, "outer_planes_before_relaxing": "HgIn, HgIn at 2.9 Å", "on_the_relaxed_bare_face": "each element's outermost atom lies at a depth of 0.0 Å for Hg and 0.3 Å for In", "note": "The lattice lengths are the unstrained crystal's, and the bare levels the strained film's.", "bare_work_function_eV": 4.08}, "fit": "4 cells of HgIn(01-12) on 1 of Ba₃W₂O₉(01-12), with [2-1-10] along [01-1-1], in 75.1 Å² and 152 atoms; the film is strained by +4.9% and +1.3% in the plane and −3.3% along its normal", "values": {"electron_barrier_eV": 1.14, "hole_barrier_eV": 3.78, "work_of_separation_J_per_m2": 0.44, "shortest_distance_across_A": 2.45, "interface_dipole_eV": 0.73}, "standard_errors": {}, "definitions": {"electron_barrier_eV": "The substrate's conduction edge less the Fermi level.", "hole_barrier_eV": "The Fermi level less the substrate's valence edge.", "work_of_separation_J_per_m2": "The energy to part the interface into two relaxed slabs, with the film still strained.", "shortest_distance_across_A": "The shortest distance between an atom of the substrate and one of the film.", "interface_dipole_eV": "How far joining raises the film's levels against the substrate's, from where a common vacuum level puts them."}, "search": ["the learned potential PET-MAD, with D3's dispersion, relaxed 32 placings, and has a work of separation of 0.52 J/m² for this one", "Ba₃W₂O₉ ends, before relaxing and in one cell of its face, in O₂, Ba₂O₂ at 0.9 Å, W₂O₂ at 1.6 Å, O₂ at 1.8 Å (the cut goes through a plane of O₄, and leaves it partly filled, with O₂)", "HgIn ends, before relaxing and in one cell of its face, in HgIn, HgIn at 2.9 Å"], "other_endings": [], "bonding": "shortest distance across 2.45 Å (In–O, the film's atom first); contacts within 1.17 times their covalent radii and 0.7 Å of both atoms' shortest: Hg–Ba 5.3 per nm² at 3.56–4.05 Å", "structure": {"cell_A": [[7.435, 0.0, 0.0], [0.0, 10.1, 0.0], [0.0, 0.0, 48.0]], "symbols": "O O Ba Ba O O W W O O O O Ba Ba O O O O O O W W O O Ba Ba O O O O Ba Ba O O W W O O O O Ba Ba O O O O O O W W O O Ba Ba O O O O Ba Ba O O W W O O O O Ba Ba O O O O O O W W O O Ba Ba O O O O Ba Ba O O W W O O O O Ba Ba O O O O O O W W O O Ba Ba O O Hg In Hg In Hg In Hg In Hg In Hg In Hg In Hg In Hg In Hg In Hg In Hg In Hg In Hg In Hg In Hg In Hg In Hg In Hg In Hg In", "substrate_atoms": 112, "positions_from_the_learned_potential_A": [[0.38, 1.06, 6.63], [4.1, 3.99, 6.63], [1.54, 3.4, 7.62], [5.26, 1.65, 7.62], [1.57, 8.51, 7.43], [5.29, 6.64, 7.43], [1.0, 0.01, 7.96], [4.71, 5.04, 7.96], [2.64, 0.84, 8.22], [6.36, 4.21, 8.22], [6.58, 9.45, 8.41], [2.86, 5.7, 8.41], [0.08, 6.86, 9.19], [3.8, 8.3, 9.19], [0.16, 1.53, 9.28], [3.87, 3.52, 9.28], [4.88, 5.76, 9.96], [1.16, 9.39, 9.96], [1.38, 4.23, 10.13], [5.1, 0.82, 10.13], [3.0, 5.03, 10.39], [6.72, 0.03, 10.39], [2.52, 6.69, 10.94], [6.23, 8.46, 10.94], [2.44, 1.63, 10.99], [6.16, 3.42, 10.99], [3.62, 4.26, 11.9], [7.34, 0.79, 11.9], [7.29, 5.86, 12.04], [3.57, 9.29, 12.04], [1.03, 8.43, 12.89], [4.75, 6.72, 12.89], [0.97, 3.41, 12.93], [4.69, 1.64, 12.93], [0.49, 5.05, 13.53], [4.21, 0.0, 13.53], [2.08, 5.88, 13.8], [5.8, 9.27, 13.8], [6.01, 4.31, 13.89], [2.3, 0.74, 13.89], [7.01, 1.72, 14.68], [3.3, 3.33, 14.68], [7.01, 6.52, 14.68], [3.3, 8.63, 14.68], [4.3, 0.74, 15.47], [0.58, 4.31, 15.47], [0.8, 9.27, 15.56], [4.51, 5.88, 15.56], [2.39, 0.0, 15.83], [6.11, 5.05, 15.83], [1.9, 1.64, 16.43], [5.62, 3.41, 16.43], [1.84, 6.72, 16.47], [5.56, 8.43, 16.47], [3.02, 9.29, 17.32], [6.74, 5.86, 17.32], [6.71, 0.81, 17.47], [2.99, 4.24, 17.47], [0.46, 3.38, 18.32], [4.18, 1.67, 18.32], [0.4, 8.46, 18.36], [4.12, 6.69, 18.36], [7.35, 0.0, 18.96], [3.63, 5.05, 18.96], [1.5, 0.83, 19.23], [5.22, 4.22, 19.23], [5.44, 9.36, 19.32], [1.72, 5.79, 19.32], [6.44, 6.77, 20.11], [2.72, 8.38, 20.11], [6.44, 1.47, 20.11], [2.72, 3.58, 20.11], [3.72, 5.79, 20.9], [0.0, 9.36, 20.9], [0.22, 4.22, 20.98], [3.94, 0.83, 20.98], [1.81, 5.05, 21.26], [5.53, 0.0, 21.26], [1.33, 6.69, 21.86], [5.04, 8.46, 21.86], [1.27, 1.67, 21.9], [4.99, 3.38, 21.9], [2.45, 4.24, 22.76], [6.17, 0.8, 22.77], [6.12, 5.84, 22.94], [2.37, 9.33, 22.95], [7.31, 8.44, 23.71], [3.59, 6.68, 23.72], [7.24, 3.41, 23.87], [3.5, 1.63, 23.9], [6.75, 5.07, 24.43], [3.02, 10.07, 24.45], [0.92, 5.85, 24.69], [4.64, 9.28, 24.67], [4.84, 4.31, 24.85], [1.12, 0.73, 24.93], [5.93, 1.75, 25.5], [2.2, 3.28, 25.54], [5.86, 6.54, 25.56], [2.13, 8.57, 25.55], [3.15, 0.62, 26.43], [6.87, 4.35, 26.4], [7.1, 9.24, 26.57], [3.36, 5.82, 26.56], [1.3, 10.03, 26.83], [4.98, 4.99, 26.79], [0.76, 1.5, 27.58], [4.44, 3.4, 27.36], [0.73, 6.63, 27.24], [4.49, 8.43, 27.18], [1.91, 8.97, 28.19], [5.56, 6.03, 28.2], [0.18, 9.69, 41.37], [2.04, 2.12, 41.11], [2.05, 3.8, 38.54], [0.21, 1.24, 38.49], [0.21, 2.64, 35.86], [2.07, 0.12, 35.86], [2.13, 1.27, 33.0], [0.43, 3.9, 33.15], [0.4, 6.29, 30.82], [0.69, 1.79, 29.88], [0.18, 4.64, 41.37], [2.04, 7.18, 41.11], [2.05, 8.85, 38.54], [0.21, 6.29, 38.49], [0.21, 7.69, 35.86], [2.07, 5.17, 35.86], [2.33, 6.59, 33.24], [0.34, 8.97, 33.15], [6.35, 9.33, 30.31], [2.41, 8.61, 30.54], [3.89, 9.69, 41.37], [5.76, 2.12, 41.11], [5.77, 3.8, 38.54], [3.93, 1.24, 38.49], [3.93, 2.64, 35.86], [5.79, 0.12, 35.86], [5.93, 1.46, 33.16], [3.66, 3.85, 33.16], [2.48, 4.21, 29.94], [5.7, 3.42, 30.85], [3.89, 4.64, 41.37], [5.76, 7.18, 41.11], [5.77, 8.85, 38.54], [3.93, 6.29, 38.49], [3.93, 7.69, 35.86], [5.79, 5.17, 35.86], [5.88, 6.38, 33.22], [4.27, 9.03, 33.16], [3.82, 1.18, 30.19], [4.72, 6.34, 30.35]], "relaxed_positions_A": [[0.38, 1.06, 6.63], [4.1, 3.99, 6.63], [1.54, 3.4, 7.62], [5.26, 1.65, 7.62], [1.57, 8.51, 7.43], [5.29, 6.64, 7.43], [1.0, 0.01, 7.96], [4.71, 5.04, 7.96], [2.64, 0.84, 8.22], [6.36, 4.21, 8.22], [6.58, 9.45, 8.41], [2.86, 5.7, 8.41], [0.08, 6.86, 9.19], [3.8, 8.3, 9.19], [0.16, 1.53, 9.28], [3.87, 3.52, 9.28], [4.88, 5.76, 9.96], [1.16, 9.39, 9.96], [1.38, 4.23, 10.13], [5.1, 0.82, 10.13], [3.0, 5.03, 10.39], [6.72, 0.03, 10.39], [2.52, 6.69, 10.94], [6.23, 8.46, 10.94], [2.44, 1.63, 10.99], [6.16, 3.42, 10.99], [3.62, 4.26, 11.9], [7.34, 0.79, 11.9], [7.29, 5.86, 12.04], [3.57, 9.29, 12.04], [1.03, 8.43, 12.89], [4.75, 6.72, 12.89], [0.97, 3.41, 12.93], [4.69, 1.64, 12.93], [0.49, 5.05, 13.53], [4.21, 0.0, 13.53], [2.08, 5.88, 13.8], [5.8, 9.27, 13.8], [6.01, 4.31, 13.89], [2.3, 0.74, 13.89], [7.01, 1.72, 14.68], [3.3, 3.33, 14.68], [7.01, 6.52, 14.68], [3.3, 8.63, 14.68], [4.3, 0.74, 15.47], [0.58, 4.31, 15.47], [0.8, 9.27, 15.56], [4.51, 5.88, 15.56], [2.39, 0.0, 15.83], [6.11, 5.05, 15.83], [1.9, 1.64, 16.43], [5.62, 3.41, 16.43], [1.84, 6.72, 16.47], [5.56, 8.43, 16.47], [3.02, 9.29, 17.32], [6.74, 5.86, 17.32], [6.71, 0.81, 17.47], [2.99, 4.24, 17.47], [0.46, 3.38, 18.32], [4.18, 1.67, 18.32], [0.4, 8.46, 18.36], [4.12, 6.69, 18.36], [7.35, 0.0, 18.96], [3.63, 5.05, 18.96], [1.5, 0.83, 19.23], [5.22, 4.22, 19.23], [5.44, 9.36, 19.32], [1.72, 5.79, 19.32], [6.44, 6.77, 20.11], [2.72, 8.38, 20.11], [6.44, 1.47, 20.11], [2.72, 3.58, 20.11], [3.72, 5.79, 20.9], [0.0, 9.36, 20.9], [0.22, 4.22, 20.98], [3.94, 0.83, 20.98], [1.81, 5.05, 21.26], [5.53, 0.0, 21.26], [1.33, 6.69, 21.86], [5.04, 8.46, 21.86], [1.27, 1.67, 21.9], [4.99, 3.38, 21.9], [2.45, 4.23, 22.74], [6.16, 0.81, 22.75], [6.12, 5.83, 22.89], [2.38, 9.33, 22.88], [7.31, 8.44, 23.77], [3.58, 6.67, 23.78], [7.23, 3.4, 23.83], [3.5, 1.64, 23.85], [6.76, 5.06, 24.39], [3.04, 10.06, 24.4], [0.93, 5.85, 24.65], [4.65, 9.28, 24.63], [4.85, 4.3, 24.8], [1.12, 0.72, 24.86], [5.92, 1.76, 25.56], [2.19, 3.23, 25.61], [5.86, 6.53, 25.5], [2.15, 8.56, 25.47], [3.16, 0.63, 26.36], [6.87, 4.34, 26.34], [7.1, 9.23, 26.51], [3.35, 5.82, 26.5], [1.3, 10.04, 26.78], [4.98, 5.0, 26.75], [0.78, 1.5, 27.5], [4.46, 3.41, 27.35], [0.75, 6.62, 27.27], [4.5, 8.45, 27.23], [1.92, 8.98, 28.11], [5.58, 6.03, 28.13], [0.2, 9.54, 41.17], [2.06, 1.98, 40.9], [2.07, 3.65, 38.34], [0.23, 1.1, 38.28], [0.23, 2.49, 35.66], [2.09, -0.03, 35.66], [2.15, 1.71, 33.09], [0.23, 4.05, 33.05], [0.27, 6.19, 30.77], [0.88, 1.7, 30.07], [0.2, 4.49, 41.17], [2.06, 7.03, 40.9], [2.07, 8.7, 38.34], [0.23, 6.15, 38.28], [0.23, 7.54, 35.66], [2.09, 5.02, 35.66], [2.3, 6.52, 33.17], [0.42, 9.16, 33.06], [6.43, 9.32, 30.24], [2.4, 8.34, 30.63], [3.92, 9.54, 41.17], [5.78, 1.98, 40.9], [5.79, 3.65, 38.34], [3.95, 1.1, 38.28], [3.95, 2.49, 35.66], [5.81, -0.03, 35.66], [5.97, 1.47, 33.04], [4.09, 4.02, 33.07], [2.5, 4.23, 30.04], [5.69, 3.22, 30.5], [3.92, 4.49, 41.17], [5.78, 7.03, 40.9], [5.79, 8.7, 38.34], [3.95, 6.15, 38.28], [3.95, 7.54, 35.66], [5.81, 5.02, 35.66], [5.87, 6.8, 33.25], [4.03, 9.28, 33.11], [3.77, 0.96, 30.19], [4.78, 6.26, 30.44]], "largest_force_eV_per_A": 0.049}, "notes_on_the_results": {"warnings": ["Ba₃W₂O₉'s bare levels, and so the dipole, are those of its partly filled plane, and may be far from a real surface's. So may the line-up, where the crystals hardly bond.", "The joined cell has rearranged, moving an atom of Hg in HgIn by 1.7 Å, and another search could end elsewhere.", "Alone, the slab of HgIn has rearranged, moving an atom of Hg by 2.7 Å. Its bare levels are that slab's, and the work is measured against it.", "In the joined cell, through much of the slab of HgIn, some distances between neighbours have changed by about 0.5 Å beyond any strain, so it may no longer have the structure that is named."]}, "run_times": ["structure search with the learned potential PET-MAD and D3 (152 atoms): 394 s on 16 vCPUs (AMD EPYC).", "r²SCAN+rVV10 potentials and edges of a bulk crystal in our DFT code (28 atoms): 11 s on 16 vCPUs (Intel Xeon).", "HSE06 band edges of a bulk crystal in our DFT code (28 atoms): 9 s on 60 vCPUs (AMD EPYC).", "r²SCAN+rVV10 relaxation of a slab in our DFT code, 3 runs (40 to 152 atoms): 138 to 1,832 s each on 16 vCPUs (Intel Xeon).", "r²SCAN+rVV10 single point of a slab in our DFT code, 3 runs (40 to 152 atoms): 71 to 759 s each on 16 vCPUs (AMD EPYC, Intel Xeon)."]}